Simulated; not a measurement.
{"formula": "La5Y11O24", "space_group": "P1", "property": "orbital make-up of the electronic states", "method": {"name": "r²SCAN, with Löwdin's projections of the states", "program": "our DFT code", "known_error": "In our tests on 61 crystals, our DFT code and VASP agreed within 0.05 eV on a centre and 1 point on a share nine times in ten, but another choice of orbitals often changes a share by 10 to 60% of itself, and typically moves a centre by 0.1 eV, or by 0.3 for an early metal's d and 0.7 for a metal's p."}, "notes": ["Our DFT code projects the states on free atoms' orbitals, made orthogonal by Löwdin's method, and our own script averages over energy, so counts and shares are approximate.", "A shell's centre is the mean energy of the middle 80% of its filled states, over all its element's atoms, and its marks are the means around their 10% and 90% points. Its count includes its share of the bonds, so a formally empty shell has one too.", "What a shell has below the lowest energy that is counted, as in the 2s bands of N, O and F, is left out, so its count can be short.", "Energies are from the valence-band top, and states are counted down to −12 eV. A shell may have gaps between its marks, so its centre is a mean and needn't be a level. Weight in a distant band can pull a mark far out, and the centre too.", "The shares of the highest filled and the lowest empty state are means over any states that are degenerate with them. Those within 0.3 eV can differ, since a flatter band nearby can outweigh that state.", "The d shells of La and Y are wide enough to take in part of the neighbours' states, so their weight in the filled states can be too high.", "The f shell of La is empty in the free atom, so its count is mixed in from other states, and its weight in the filled states depends much on the projection.", "r²SCAN puts the empty f levels of La too low, so their share of the lowest empty states can be too high.", "The remaining notes are on the crystal's structure and ground state.", "The gap in r²SCAN is typically 20 to 30% too narrow, by our tests."], "caution": "Some of these results are doubtful; see the notes after them.", "structure": {"cell": {"a": 9.34, "b": 9.418, "c": 9.416, "alpha": 109.76, "beta": 109.26, "gamma": 109.17}, "sites": [["La", "1a", 0, 0, 0], ["La", "1a", 0.0267, 0.2216, 0.7461], ["La", "1a", 0.2238, 0.6963, 0.9716], ["La", "1a", 0.2813, 0.2559, 0.4734], ["La", "1a", 0.7163, 0.193, 0.9737], ["Y", "1a", 0.2466, 0.9683, 0.7136], ["Y", "1a", 0.2578, 0.4791, 0.2258], ["Y", "1a", 0.4637, 0.7229, 0.6826], ["Y", "1a", 0.498, 0.9391, 0.438], ["Y", "1a", 0.5018, 0.4409, 0.9419], ["Y", "1a", 0.5405, 0.2291, 0.2623], ["Y", "1a", 0.7435, 0.9661, 0.2191], ["Y", "1a", 0.7478, 0.4769, 0.7197], ["Y", "1a", 0.7767, 0.7494, 0.4628], ["Y", "1a", 0.9619, 0.718, 0.1874], ["Y", "1a", 0.9979, 0.5101, 0.5001], ["O", "1a", 0.0044, 0.9486, 0.7365], ["O", "1a", 0.0089, 0.9915, 0.2624], ["O", "1a", 0.0153, 0.731, 0.445], ["O", "1a", 0.2076, 0.4737, 0.4468], ["O", "1a", 0.2206, 0.716, 0.24], ["O", "1a", 0.2526, 0.2018, 0.6923], ["O", "1a", 0.2576, 0.7458, 0.7498], ["O", "1a", 0.293, 0.244, 0.217], ["O", "1a", 0.3012, 0.4862, 0.0012], ["O", "1a", 0.4726, 0.2109, 0.9951], ["O", "1a", 0.4789, 0.9753, 0.6788], ["O", "1a", 0.4868, 0.954, 0.1903], ["O", "1a", 0.5214, 0.7032, 0.4614], ["O", "1a", 0.5223, 0.5224, 0.7377], ["O", "1a", 0.5262, 0.2072, 0.4994], ["O", "1a", 0.7048, 0.6982, 0.1875], ["O", "1a", 0.7056, 0.9229, 0.9499], ["O", "1a", 0.7379, 0.5071, 0.4815], ["O", "1a", 0.7554, 0.4473, 0.956], ["O", "1a", 0.7687, 0.9986, 0.479], ["O", "1a", 0.7958, 0.242, 0.266], ["O", "1a", 0.9727, 0.4365, 0.6996], ["O", "1a", 0.9785, 0.7316, 0.9509], ["O", "1a", 0.9931, 0.2555, 0.9932]], "relaxed_in": "r²SCAN", "starting_structure": "a guess, made by putting other elements into another crystal's structure, and relaxing or resizing it with learned potentials"}, "values": {"filled_shells": {"La 5d": {"electrons_per_atom": 1.2, "centre_eV": -1.91, "lower_mark_eV": -2.7, "upper_mark_eV": -0.9}, "La 4f": {"electrons_per_atom": 0.2, "centre_eV": -1.0, "lower_mark_eV": -2.2, "upper_mark_eV": -0.2}, "Y 4d": {"electrons_per_atom": 1.2, "centre_eV": -1.89, "lower_mark_eV": -2.7, "upper_mark_eV": -0.8}, "O 2p": {"electrons_per_atom": 4.9, "centre_eV": -1.38, "lower_mark_eV": -2.5, "upper_mark_eV": -0.4}}, "shares_within_0.3_eV_of_the_valence_band_top_percent": {"O 2p": 91, "La 4f": 2, "Y 4d": 2, "La 5d": 1, "the rest": 5}, "shares_within_0.3_eV_of_the_conduction_band_bottom_percent": {"Y 4d": 19, "La 5d": 10, "La 4f": 10, "O 2p": 9, "the rest": 52}, "shares_of_the_highest_filled_state_percent": {"O 2p": 89, "La 4f": 2, "Y 4d": 1, "La 5d": 1, "the rest": 6}, "shares_of_the_lowest_empty_state_percent": {"Y 4d": 17, "La 5d": 9, "La 4f": 8, "O 2p": 6, "the rest": 60}}, "ground_state": {"method": "r²SCAN", "program": "our DFT code", "energy_above_hull_meV_per_atom": 24, "magnetic_order": "none"}, "notes_on_the_results": {"notes": ["The rest of the states lies in shells that aren't named, such as most elements' outer s, or in no orbital, as between the atoms. At the conduction-band bottom it is so large that the named shells are a poor description. Most metals' empty p shells aren't projected on, so their neighbours' counts and shares take in part of that weight."]}, "run_times": {"this_property": ["Our DFT code, r²SCAN single point with density of states (40 atoms, 4×4×4 k-mesh, 8×8×8 k-mesh for the density of states): 11 min on 16 vCPUs (AMD EPYC)."]}}